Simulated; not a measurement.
{"material": "P-3m1 NiTe₂(0001) on R-3 CrCl₃(0001)", "family": "metals on semiconductors and insulators", "design": {"substrate": "CrCl3", "film": "NiTe2", "fit": 1}, "method": "One abrupt interface between two stoichiometric slabs in vacuum, at 0 K, with the film strained to the substrate. Indices are on the axes of each space group's standard setting. Each crystal was relaxed beforehand in r²SCAN+rVV10 in VASP. The learned potential PET-MAD ranked its faces and endings, and with D3 chose the arrangement, and but for magnetic metals and some other magnets set the film's thinning and inner displacements and each slab's far face, which DFT holds as they are. r²SCAN+rVV10 in our DFT code (PAW, 480 eV, dipole correction) relaxed up to 6 Å on each side of the interface, and the same atoms of each slab alone, for up to three pairs of endings. The values are those of the pair with the highest work of separation less the cost of its two cuts, which is the potential's less what the bare slabs gain in DFT. Band edges are those of the unstrained bulk crystals in HSE06, plus any spin–orbit shift from r²SCAN in VASP, lined up by the atoms' potentials in each slab's middle, and followed to the interface along any field there.", "check_against_measurements": {"summary": "The barriers were compared with published measurements on 249 pairs, whatever face was measured and with a pair's two barriers related by its measured gap, and were 0.45 eV off for electrons and 0.53 for holes (root mean square), with the largest misses on wide gaps. Their differences between two substrates under one metal beat predicting none, though for electrons only narrowly without the gaps of over 5 eV, but those between two metals on one substrate didn't: they were 0.44 eV off against 0.38, though 70% of those measured at 0.2 eV or more had the right sign. The works were compared with those of 62 pairs, mostly from liquid drops on ceramics or glass and then raised by 28% (the median by which the solid metals' calculated surface energies exceed their liquids' measured surface tensions), and were 0.76 J/m² too high on average, most of all on nitrides, SiC and diamond, and their differences were worse than predicting none (1.04 against 0.54 J/m²). The dipole is unchecked. Where two metals' barriers were calculated to differ by 0.65 eV or more, the measured difference was typically a third of that, so a ranking of metals is the calculation's, and may not hold in real contacts. The 25 electron barriers that were calculated at 0.6 eV or less, with 1.5 eV or more for holes, were 0.5 eV too low on average. About a fifth of the library was added after this comparison: most of its magnets, ordered alloys and semimetals, every crystal of over 24 atoms, and those with Pr, Nd or a noble gas. Eleven electron barriers with those metals, seven of them Cr's, were then 0.77 eV off, or 0.43 without Cr on BN, which was 2.2 eV too low. Three more were stopped unfinished.", "properties": {"electron barrier": {"bar": "missed, with an error in a change of substrate of 0.63 eV, against a bar of 0.40 and 1.31 for predicting no change", "least_change_taken_as_resolved": "0.65 eV"}, "hole barrier": {"bar": "missed, with an error in a change of substrate of 0.80 eV, against a bar of 0.40 and 1.71 for predicting no change", "least_change_taken_as_resolved": "0.8 eV"}}, "failed": {"a barrier's change between two metals on one substrate": "an error of 0.44 eV, against a bar of 0.40 and 0.38 for predicting no change", "work of separation": "an error in a change of 1.04 J/m², against a bar of 0.45 and 0.54 for predicting no change"}}, "known_limit": "Against measurements of liquid metals on crystals with a gap, this method's works of separation did worse than predicting no change. They are those of ideal, clean faces, and can be many times the measured ones, above all on diamond, SiC and nitrides. Our DFT code often warns that a k-mesh, which is shifted off Γ, lacks the crystal's symmetry. For 107 bulk crystals with that warning, the HSE06 gaps were within 0.1 eV of VASP's. Its effect on the slabs is untested.", "warnings": ["HSE06 can miss a magnet's gap by over 1 eV. It makes those of iron(III)'s and chromium(III)'s oxides too wide, and those of manganese(II)'s compounds too narrow.", "Nothing tests how far the two crystals would react in time, or whether this interface could be grown. Other faces, endings or oxygen contents can give very different values."], "substrate": {"formula": "CrCl3", "space_group": "R-3", "lattice_lengths_A": [5.952, 5.952, 17.203], "face": "(0001)", "cells_in_the_ending": 1, "outer_planes_before_relaxing": "Cl₃, Cr₂ at 1.3 Å, Cl₃ at 2.7 Å", "on_the_relaxed_bare_face": "each element's outermost atom lies at a depth of 0.0 Å for Cl and 1.3 Å for Cr", "hse06_gap_eV": 3.91, "r2scan_rvv10_gap_without_spin_orbit_coupling_eV": 2.43, "spin_orbit_coupling_included": false, "bare_ionisation_energy_eV": 8.34, "bare_electron_affinity_eV": 4.43}, "film": {"formula": "NiTe2", "space_group": "P-3m1", "lattice_lengths_A": [3.849, 3.849, 5.288], "face": "(0001)", "cells_in_the_ending": 1, "outer_planes_before_relaxing": "Te, Ni at 1.3 Å, Te at 2.6 Å", "on_the_relaxed_bare_face": "each element's outermost atom lies at a depth of 0.0 Å for Te and 1.3 Å for Ni", "note": "The lattice lengths are the unstrained crystal's, and the bare levels the strained film's.", "bare_work_function_eV": 4.69}, "fit": "7 cells of NiTe₂(0001) on 3 of CrCl₃(0001), with [1-540] along [10-10], in 92.0 Å² and 159 atoms; the film is strained by +1.2% and +1.2% in the plane and −1.7% along its normal", "values": {"electron_barrier_eV": 0.65, "hole_barrier_eV": 3.26, "work_of_separation_J_per_m2": 0.25, "shortest_distance_across_A": 3.57, "interface_dipole_eV": -0.39}, "standard_errors": {}, "definitions": {"electron_barrier_eV": "The substrate's conduction edge less the Fermi level.", "hole_barrier_eV": "The Fermi level less the substrate's valence edge.", "work_of_separation_J_per_m2": "The energy to part the interface into two relaxed slabs, with the film still strained.", "shortest_distance_across_A": "The shortest distance between an atom of the substrate and one of the film.", "interface_dipole_eV": "How far joining raises the film's levels against the substrate's, from where a common vacuum level puts them."}, "search": ["the learned potential PET-MAD, with D3's dispersion, relaxed 32 placings, and has a work of separation of 0.20 J/m² for this one", "CrCl₃ ends, before relaxing and in one cell of its face, in Cl₃, Cr₂ at 1.3 Å, Cl₃ at 2.7 Å", "NiTe₂ ends, before relaxing and in one cell of its face, in Te, Ni at 1.3 Å, Te at 2.6 Å", "the potential has no spin, and was given Al in place of Cr", "in the search, magnetic CrCl₃ kept its bulk's structure throughout"], "other_endings": [], "bonding": "shortest distance across 3.57 Å (Te–Cl, the film's atom first); contacts within 1.17 times their covalent radii and 0.7 Å of both atoms' shortest: none", "magnetism": ["bulk CrCl₃ is ferromagnetic, with 3.0 µB on Cr and 3.0 µB for each formula unit, which came lowest from 8 collinear starts in VASP's r²SCAN before it was relaxed, though another nearly ties with it; longer and non-collinear orders weren't tried, and the real crystal's may differ", "in our DFT code's spheres, which differ from VASP's, its magnetic atoms nearest the interface have 2.7 µB on Cr, against 2.7 µB on Cr at the bare face; inside the slab they have 2.7 µB on Cr", "with spins started as in the bulk, the joined cell has 75.6 µB, and its parts 72.0"], "moments_of_the_structures_atoms_bohr_magnetons": [-0.01, -0.01, -0.01, 2.7, 2.7, -0.01, -0.01, -0.01, -0.01, -0.01, -0.01, 2.7, 2.7, -0.01, -0.01, -0.01, -0.01, -0.01, -0.01, 2.7, 2.7, -0.01, -0.01, -0.01, -0.01, -0.01, -0.01, 2.72, 2.72, -0.01, -0.01, -0.01, -0.01, -0.01, -0.01, 2.7, 2.7, -0.01, -0.01, -0.01, -0.01, -0.01, -0.01, 2.7, 2.7, -0.01, -0.01, -0.01, -0.01, -0.01, -0.01, 2.7, 2.7, -0.01, -0.01, -0.01, -0.01, -0.01, -0.01, 2.72, 2.72, -0.01, -0.01, -0.01, -0.01, -0.01, -0.01, 2.7, 2.7, -0.01, -0.01, -0.01, -0.01, -0.01, -0.01, 2.7, 2.7, -0.01, -0.01, -0.01, -0.01, -0.01, -0.01, 2.7, 2.7, -0.01, -0.01, -0.01, -0.01, -0.01, -0.01, 2.72, 2.71, -0.01, -0.01, -0.01, 0.01, 0.12, -0.01, 0.0, 0.22, 0.0, -0.01, 0.12, 0.01, 0.01, 0.12, -0.01, 0.0, 0.22, 0.0, -0.01, 0.13, 0.0, 0.01, 0.12, -0.01, 0.0, 0.22, 0.0, -0.01, 0.13, 0.0, 0.01, 0.12, -0.01, 0.0, 0.22, 0.0, -0.01, 0.13, 0.01, 0.01, 0.12, -0.01, 0.0, 0.22, 0.0, -0.01, 0.13, 0.01, 0.01, 0.12, -0.01, 0.0, 0.22, 0.0, -0.01, 0.13, 0.01, 0.01, 0.12, -0.01, 0.0, 0.22, 0.0, -0.01, 0.13, 0.01], "structure": {"cell_A": [[8.927, 5.154, 0.0], [-8.927, 5.154, 0.0], [0.0, 0.0, 50.4]], "symbols": "Cl Cl Cl Cr Cr Cl Cl Cl Cl Cl Cl Cr Cr Cl Cl Cl Cl Cl Cl Cr Cr Cl Cl Cl Cl Cl Cl Cr Cr Cl Cl Cl Cl Cl Cl Cr Cr Cl Cl Cl Cl Cl Cl Cr Cr Cl Cl Cl Cl Cl Cl Cr Cr Cl Cl Cl Cl Cl Cl Cr Cr Cl Cl Cl Cl Cl Cl Cr Cr Cl Cl Cl Cl Cl Cl Cr Cr Cl Cl Cl Cl Cl Cl Cr Cr Cl Cl Cl Cl Cl Cl Cr Cr Cl Cl Cl Te Ni Te Te Ni Te Te Ni Te Te Ni Te Te Ni Te Te Ni Te Te Ni Te Te Ni Te Te Ni Te Te Ni Te Te Ni Te Te Ni Te Te Ni Te Te Ni Te Te Ni Te Te Ni Te Te Ni Te Te Ni Te Te Ni Te Te Ni Te Te Ni Te", "substrate_atoms": 96, "positions_from_the_learned_potential_A": [[-0.88, 8.59, 6.97], [1.93, 6.77, 6.97], [-1.05, 5.25, 6.97], [-0.0, 6.87, 8.3], [-8.93, 5.15, 8.3], [0.88, 8.59, 9.63], [1.05, 5.25, 9.63], [-1.92, 6.78, 9.63], [2.1, 6.88, 12.7], [-7.0, 5.06, 12.7], [-4.03, 3.53, 12.7], [2.98, 5.15, 14.03], [-5.95, 3.44, 14.04], [3.86, 6.87, 15.37], [1.05, 8.69, 15.37], [-4.9, 5.06, 15.37], [-0.88, 5.16, 18.44], [-1.05, 8.49, 18.44], [1.92, 6.97, 18.44], [-5.95, 3.44, 19.77], [0.0, 6.87, 19.77], [-5.07, 5.15, 21.1], [4.02, 6.97, 21.1], [1.05, 8.49, 21.1], [-0.88, 8.59, 24.17], [1.93, 6.77, 24.17], [-1.05, 5.25, 24.17], [-0.0, 6.87, 25.5], [-8.93, 5.15, 25.51], [0.88, 8.59, 26.83], [1.05, 5.25, 26.83], [-1.92, 6.78, 26.83], [2.1, 3.44, 6.97], [-4.02, 6.77, 6.97], [-7.0, 5.25, 6.97], [2.98, 1.72, 8.3], [2.98, 5.15, 8.3], [3.86, 3.43, 9.63], [-4.91, 5.25, 9.63], [1.05, 1.62, 9.63], [-3.86, 6.88, 12.7], [4.91, 5.06, 12.7], [-1.05, 8.69, 12.7], [-2.98, 5.15, 14.03], [-2.98, 8.59, 14.04], [-2.1, 6.87, 15.37], [4.02, 3.53, 15.37], [7.0, 5.06, 15.37], [-6.83, 5.16, 18.44], [1.93, 3.34, 18.44], [-4.03, 6.97, 18.44], [5.95, 3.44, 19.77], [-5.95, 6.87, 19.77], [6.83, 5.15, 21.1], [-1.93, 6.97, 21.1], [4.03, 3.34, 21.1], [2.1, 3.44, 24.17], [-4.02, 6.77, 24.17], [-7.0, 5.25, 24.17], [2.98, 1.72, 25.5], [2.98, 5.15, 25.51], [3.86, 3.43, 26.83], [-4.91, 5.25, 26.83], [1.05, 1.62, 26.83], [-3.86, 3.44, 6.97], [-1.05, 1.62, 6.97], [4.9, 5.25, 6.97], [-2.98, 1.72, 8.3], [-2.98, 5.15, 8.3], [-2.1, 3.43, 9.63], [7.0, 5.25, 9.63], [4.03, 6.78, 9.63], [-0.88, 1.72, 12.7], [-1.05, 5.06, 12.7], [1.92, 3.53, 12.7], [-0.0, 0.0, 14.03], [0.0, 3.44, 14.04], [0.88, 1.71, 15.37], [-1.93, 3.53, 15.37], [1.05, 5.06, 15.37], [5.07, 5.16, 18.44], [-4.02, 3.34, 18.44], [-1.05, 1.81, 18.44], [-0.0, 3.44, 19.77], [-2.98, 1.72, 19.77], [0.88, 5.15, 21.1], [1.05, 1.82, 21.1], [-1.92, 3.34, 21.1], [-3.86, 3.44, 24.17], [-1.05, 1.62, 24.17], [4.9, 5.25, 24.17], [-2.98, 1.72, 25.5], [-2.98, 5.15, 25.51], [-2.1, 3.43, 26.83], [7.0, 5.25, 26.83], [4.03, 6.78, 26.83], [-0.94, 4.49, 43.43], [1.18, 5.23, 42.13], [0.75, 3.02, 40.87], [-0.94, 4.5, 38.18], [1.19, 5.24, 36.9], [0.76, 3.03, 35.62], [-0.94, 4.5, 32.92], [1.18, 5.23, 31.67], [0.76, 3.04, 30.36], [-4.77, 5.23, 43.43], [-2.64, 5.97, 42.13], [-3.07, 3.76, 40.87], [-4.76, 5.24, 38.18], [-2.64, 5.97, 36.9], [-3.06, 3.76, 35.62], [-4.77, 5.23, 32.91], [-2.64, 5.96, 31.66], [-3.07, 3.76, 30.37], [5.43, 6.7, 43.43], [-1.37, 2.28, 42.13], [7.13, 5.23, 40.87], [5.44, 6.71, 38.18], [-1.36, 2.29, 36.9], [7.14, 5.24, 35.62], [5.44, 6.71, 32.92], [-1.36, 2.29, 31.66], [7.14, 5.23, 30.4], [0.33, 0.81, 43.43], [2.46, 1.55, 42.13], [-6.9, 4.49, 40.87], [0.34, 0.82, 38.18], [2.46, 1.55, 36.9], [-6.89, 4.5, 35.62], [0.34, 0.82, 32.92], [2.46, 1.55, 31.65], [-6.89, 4.5, 30.36], [1.61, 7.44, 43.43], [-5.2, 3.02, 42.13], [3.3, 5.97, 40.87], [1.61, 7.44, 38.18], [-5.19, 3.03, 36.9], [3.31, 5.97, 35.62], [1.61, 7.44, 32.92], [-5.19, 3.01, 31.65], [3.3, 5.95, 30.37], [2.88, 3.76, 43.43], [5.01, 4.49, 42.13], [-4.35, 7.44, 40.87], [2.89, 3.76, 38.18], [5.01, 4.5, 36.9], [-4.34, 7.44, 35.62], [2.88, 3.76, 32.92], [5.0, 4.49, 31.67], [-4.33, 7.44, 30.36], [-2.22, 8.18, 43.43], [-0.09, 8.91, 42.13], [-0.52, 6.7, 40.87], [-2.21, 8.18, 38.18], [-0.09, 8.92, 36.9], [-0.51, 6.71, 35.62], [-2.21, 8.17, 32.92], [-0.08, 8.91, 31.66], [-0.51, 6.7, 30.37]], "relaxed_positions_A": [[-0.88, 8.59, 6.97], [1.93, 6.77, 6.97], [-1.05, 5.25, 6.97], [0.0, 6.87, 8.3], [-8.93, 5.15, 8.3], [0.88, 8.59, 9.63], [1.05, 5.25, 9.63], [-1.92, 6.78, 9.63], [2.1, 6.88, 12.7], [-7.0, 5.06, 12.7], [-4.03, 3.53, 12.7], [2.98, 5.15, 14.03], [-5.95, 3.44, 14.04], [3.86, 6.87, 15.37], [1.05, 8.69, 15.37], [-4.9, 5.06, 15.37], [-0.88, 5.16, 18.44], [-1.05, 8.49, 18.44], [1.92, 6.97, 18.44], [-5.95, 3.44, 19.77], [0.0, 6.87, 19.77], [-5.07, 5.15, 21.1], [4.02, 6.97, 21.1], [1.05, 8.49, 21.1], [-0.88, 8.59, 24.17], [1.93, 6.77, 24.18], [-1.05, 5.25, 24.17], [-0.0, 6.87, 25.51], [-8.93, 5.15, 25.5], [0.87, 8.59, 26.85], [1.05, 5.26, 26.86], [-1.93, 6.77, 26.85], [2.1, 3.44, 6.97], [-4.02, 6.77, 6.97], [-7.0, 5.25, 6.97], [2.98, 1.72, 8.3], [2.98, 5.15, 8.3], [3.86, 3.43, 9.63], [-4.91, 5.25, 9.63], [1.05, 1.62, 9.63], [-3.86, 6.88, 12.7], [4.91, 5.06, 12.7], [-1.05, 8.69, 12.7], [-2.98, 5.15, 14.03], [-2.98, 8.59, 14.04], [-2.1, 6.87, 15.37], [4.02, 3.53, 15.37], [7.0, 5.06, 15.37], [-6.83, 5.16, 18.44], [1.93, 3.34, 18.44], [-4.03, 6.97, 18.44], [5.95, 3.44, 19.77], [-5.95, 6.87, 19.77], [6.83, 5.15, 21.1], [-1.93, 6.97, 21.1], [4.03, 3.34, 21.1], [2.1, 3.44, 24.18], [-4.02, 6.77, 24.18], [-7.0, 5.25, 24.18], [2.98, 1.72, 25.51], [2.97, 5.16, 25.51], [3.85, 3.44, 26.85], [-4.9, 5.25, 26.85], [1.05, 1.61, 26.85], [-3.86, 3.44, 6.97], [-1.05, 1.62, 6.97], [4.9, 5.25, 6.97], [-2.98, 1.72, 8.3], [-2.98, 5.15, 8.3], [-2.1, 3.43, 9.63], [7.0, 5.25, 9.63], [4.03, 6.78, 9.63], [-0.88, 1.72, 12.7], [-1.05, 5.06, 12.7], [1.92, 3.53, 12.7], [0.0, 0.0, 14.03], [0.0, 3.44, 14.04], [0.88, 1.71, 15.37], [-1.93, 3.53, 15.37], [1.05, 5.06, 15.37], [5.07, 5.16, 18.44], [-4.02, 3.34, 18.44], [-1.05, 1.81, 18.44], [0.0, 3.44, 19.77], [-2.98, 1.72, 19.77], [0.88, 5.15, 21.1], [1.05, 1.82, 21.1], [-1.92, 3.34, 21.1], [-3.86, 3.44, 24.17], [-1.04, 1.62, 24.16], [4.9, 5.25, 24.17], [-2.98, 1.72, 25.49], [-2.98, 5.15, 25.51], [-2.08, 3.43, 26.83], [7.0, 5.25, 26.82], [4.03, 6.78, 26.84], [-0.9, 4.54, 43.38], [1.22, 5.27, 42.08], [0.8, 3.06, 40.82], [-0.89, 4.54, 38.13], [1.23, 5.28, 36.85], [0.81, 3.07, 35.56], [-0.94, 4.49, 32.93], [1.18, 5.23, 31.67], [0.75, 3.04, 30.36], [-4.73, 5.27, 43.38], [-2.6, 6.01, 42.08], [-3.03, 3.8, 40.82], [-4.72, 5.28, 38.13], [-2.59, 6.01, 36.85], [-3.02, 3.8, 35.56], [-4.77, 5.22, 32.91], [-2.64, 5.96, 31.65], [-3.08, 3.76, 30.37], [5.47, 6.75, 43.38], [-1.33, 2.33, 42.08], [7.17, 5.27, 40.82], [5.48, 6.75, 38.13], [-1.32, 2.33, 36.85], [7.18, 5.28, 35.56], [5.43, 6.7, 32.92], [-1.36, 2.29, 31.66], [7.14, 5.23, 30.39], [0.37, 0.86, 43.38], [2.5, 1.59, 42.08], [-6.86, 4.54, 40.82], [0.38, 0.86, 38.13], [2.51, 1.6, 36.85], [-6.85, 4.54, 35.56], [0.34, 0.81, 32.92], [2.46, 1.55, 31.64], [-6.89, 4.5, 30.36], [1.65, 7.48, 43.38], [-5.15, 3.06, 42.08], [3.35, 6.01, 40.82], [1.66, 7.49, 38.13], [-5.15, 3.07, 36.85], [3.36, 6.01, 35.56], [1.61, 7.43, 32.93], [-5.2, 3.02, 31.65], [3.3, 5.96, 30.37], [2.92, 3.8, 43.38], [5.05, 4.54, 42.08], [-4.31, 7.48, 40.82], [2.93, 3.8, 38.13], [5.06, 4.54, 36.85], [-4.3, 7.49, 35.56], [2.88, 3.75, 32.92], [5.01, 4.49, 31.66], [-4.34, 7.44, 30.36], [-2.18, 8.22, 43.38], [-0.05, 8.95, 42.08], [-0.48, 6.74, 40.82], [-2.17, 8.22, 38.13], [-0.04, 8.96, 36.85], [-0.47, 6.75, 35.56], [-2.22, 8.16, 32.92], [-0.08, 8.91, 31.66], [-0.51, 6.71, 30.37]], "largest_force_eV_per_A": 0.043}, "notes_on_the_results": {"warnings": ["Real CrCl₃ is an antiferromagnet, whose ferromagnetic layers alternate in direction."]}, "run_times": ["structure search with the learned potential PET-MAD and D3 (159 atoms): 156 s on 16 vCPUs (AMD EPYC).", "r²SCAN+rVV10 potentials and edges of a bulk crystal in our DFT code (8 atoms): 11 s on 16 vCPUs (AMD EPYC).", "HSE06 band edges of a bulk crystal in our DFT code (8 atoms): 15 s on 16 vCPUs (AMD EPYC).", "r²SCAN+rVV10 relaxation of a slab in our DFT code, 3 runs (63 to 159 atoms): 63 to 1,713 s each on 16 vCPUs (Intel Xeon).", "r²SCAN+rVV10 single point of a slab in our DFT code (159 atoms): 806 s on 60 vCPUs (AMD EPYC).", "r²SCAN+rVV10 single point of a slab in our DFT code, 2 runs (63 to 96 atoms): 60 to 112 s each on 16 vCPUs (Intel Xeon)."]}